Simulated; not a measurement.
{"series": "Paramagnetic pairs with Bi on a site of Ge in germanium, at the charge +1", "what_changes": "its partner (a small v is a vacancy)", "about": "These values are gathered from the members' own records, and the series may have further members that aren't given here. A pair of members is compared in the methods that have both. The methods disagree on it if two put it in opposite orders, each by more than any stated margin, and it's otherwise too close to tell if one is within that margin. Signs are counted likewise. A percentage is null where the mean size is within the margin. Agreement between methods doesn't show that they're right.", "quantities": [{"quantity": "the principal hyperfine coupling of ⁷³Ge, for the shell and along the axis where it's largest in HSE06, in MHz", "methods_and_checks": ["These are calculated by DFT in VASP, in HSE06, a dielectric-dependent PBE0, r²SCAN and PBEsol, all at HSE06's static structure, with no spin–orbit coupling. Even in the hybrids, a small isotropic part can be off by tens of per cent or more for that reason, as each record's tests on radicals show. Each cell has one k-point. For the same spin density a coupling goes as 1/S. Against measured couplings, HSE06's median error in size was 7% for nuclei other than transition-metal guests' own, which passed our check, and 39% for those, which missed it: d³ and d⁵ ions were too small, and the d⁷ and d⁸ ions of Co, Ni and Cu too large."], "members": [{"member": "As_Ge, S = 1/2", "note": "never the lowest charge; its spin is spread widely", "HSE06": -19.3, "DD-PBE0": -15.5, "r²SCAN": -19.6, "PBEsol": -13.6}, {"member": "P_Ge, S = 1/2", "note": "never the lowest charge. In PBEsol this coupling differs between the one k-point and a mesh by 18% of the larger."}]}]}